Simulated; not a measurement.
{"material": "P4/nmm AcOBr(001) on P4₂/mnm FeGa₃(001)", "family": "junctions of semiconductors and insulators", "design": {"substrate": "FeGa3", "film": "AcOBr", "fit": 1}, "method": "One abrupt interface between two stoichiometric slabs in vacuum, at 0 K, with the film strained to the substrate. Indices are on the axes of each space group's standard setting. Each crystal was relaxed beforehand in r²SCAN+rVV10 in VASP. The learned potential PET-MAD ranked its faces and endings, and with D3 chose the arrangement, and but for magnetic metals and some other magnets set the film's thinning and inner displacements and each slab's far face, which DFT holds as they are. r²SCAN+rVV10 in our DFT code (PAW, 480 eV, dipole correction) relaxed up to 6 Å on each side of the interface, and the same atoms of each slab alone, for up to three pairs of endings. The values are those of the pair with the highest work of separation less the cost of its two cuts, which is the potential's less what the bare slabs gain in DFT. Band edges are those of the unstrained bulk crystals in HSE06, plus any spin–orbit shift from r²SCAN in VASP, lined up by the atoms' potentials in each slab's middle, and followed to the interface along any field there.", "check_against_measurements": {"summary": "The valence offsets were compared with published measurements on 103 pairs, whatever face was measured, and the conduction offsets on 40, many of them derived from measured gaps. They were 0.91 and 0.93 eV off (root mean square). Half of the valence offsets were within 0.38 eV, but 19 missed by over 1 eV, and the worst by 3.9 eV. Sorted afterwards, those with a face that is said to be made neutral by a partly filled plane, or with a warning of a field, did no better than predicting no change, and those with a gap of over 6 eV were about 1.2 eV off. The work and the dipole are unchecked. About a fifth of the library was added after this comparison: most of its magnets, ordered alloys and semimetals, every crystal of over 24 atoms, and those with Pr, Nd or a noble gas.", "properties": {"valence offset": {"bar": "missed, with a mean error in a change of 0.92 eV, against a bar of 0.35 and 1.76 for predicting no change", "least_change_taken_as_resolved": "0.95 eV"}, "conduction offset": {"bar": "missed, with a mean error in a change of 0.70 eV, against a bar of 0.35 and 1.42 for predicting no change", "least_change_taken_as_resolved": "0.95 eV"}}}, "warnings": ["Nothing tests how far the two crystals would react in time, or whether this interface could be grown. Other faces, endings or oxygen contents can give very different values."], "caution": "Some of these results are doubtful; see the notes after them.", "substrate": {"formula": "FeGa3", "space_group": "P4_2/mnm", "lattice_lengths_A": [6.168, 6.168, 6.461], "face": "(001)", "cells_in_the_ending": 1, "outer_planes_before_relaxing": "Ga₂, Fe₂Ga₂ at 1.7 Å (the cut goes through a plane of Ga₄, and leaves it partly filled, with Ga₂)", "on_the_relaxed_bare_face": "each element's outermost atom lies at a depth of 0.0 Å for Ga and 1.3 Å for Fe", "hse06_gap_eV": 0.92, "r2scan_rvv10_gap_without_spin_orbit_coupling_eV": 0.58, "spin_orbit_coupling_included": true, "bare_ionisation_energy_eV": 4.82, "bare_electron_affinity_eV": 3.9}, "film": {"formula": "AcOBr", "space_group": "P4/nmm", "lattice_lengths_A": [4.295, 4.295, 7.497], "face": "(001)", "cells_in_the_ending": 1, "outer_planes_before_relaxing": "Br, Ac at 1.5 Å, O₂ at 2.7 Å", "on_the_relaxed_bare_face": "each element's outermost atom lies at a depth of 0.0 Å for Br, 1.5 Å for Ac and 2.7 Å for O", "note": "The lattice lengths are the unstrained crystal's, and the bare levels the strained film's.", "hse06_gap_eV": 5.18, "r2scan_rvv10_gap_without_spin_orbit_coupling_eV": 4.58, "spin_orbit_coupling_included": true, "bare_ionisation_energy_eV": 7.44, "bare_electron_affinity_eV": 2.26}, "fit": "2 cells of AcOBr(001) on 1 of FeGa₃(001), with [1-10] along [100], in 38.0 Å² and 92 atoms; the film is strained by +1.6% and +1.6% in the plane and −1.9% along its normal", "values": {"valence_offset_eV": -2.8, "conduction_offset_eV": 1.47, "work_of_separation_J_per_m2": 0.3, "shortest_distance_across_A": 3.37, "interface_dipole_eV": -0.17, "alignment": "straddling (type I), with the lower conduction edge in FeGa₃ and the higher valence edge in FeGa₃"}, "standard_errors": {}, "definitions": {"valence_offset_eV": "The film's valence edge less the substrate's.", "conduction_offset_eV": "The film's conduction edge less the substrate's.", "work_of_separation_J_per_m2": "The energy to part the interface into two relaxed slabs, with the film still strained.", "shortest_distance_across_A": "The shortest distance between an atom of the substrate and one of the film.", "interface_dipole_eV": "How far joining raises the film's levels against the substrate's, from where a common vacuum level puts them."}, "search": ["the learned potential PET-MAD, with D3's dispersion, relaxed 32 placings of 2 pairs of endings, and has a work of separation of 0.42 J/m² for this one", "FeGa₃ ends, before relaxing and in one cell of its face, in Ga₂, Fe₂Ga₂ at 1.7 Å (the cut goes through a plane of Ga₄, and leaves it partly filled, with Ga₂)", "AcOBr ends, before relaxing and in one cell of its face, in Br, Ac at 1.5 Å, O₂ at 2.7 Å"], "other_endings": ["in the same DFT with FeGa₃ ending in another arrangement of the same planes, which ranks 0.13 J/m² behind: valence offset −2.66 eV, conduction offset +1.60 eV, dipole +0.08 eV and work of separation 0.13 J/m², with a bare ionisation energy of 4.70 eV for FeGa₃ and Br–Ga nearest across (its joined cell's furthest atom, of Ga, moved 1.43 Å; less sure, for next to no gap in the joined cell, a rearranged joined cell and an unsettled relaxation)"], "bonding": "shortest distance across 3.37 Å (Br–Ga, the film's atom first); contacts within 1.17 times their covalent radii and 0.7 Å of both atoms' shortest: none", "structure": {"cell_A": [[6.168, 0.0, 0.0], [0.0, 6.168, 0.0], [0.0, 0.0, 57.6]], "symbols": "Ga Ga Fe Fe Ga Ga Ga Ga Ga Ga Fe Fe Ga Ga Ga Ga Ga Ga Fe Fe Ga Ga Ga Ga Ga Ga Fe Fe Ga Ga Ga Ga Ga Ga Fe Fe Ga Ga Ga Ga Ga Ga Fe Fe Ga Ga Ga Ga Ga Ga Fe Fe Ga Ga Ga Ga Br Ac O O Ac Br Br Ac O O Ac Br Br Ac O O Ac Br Br Ac O O Ac Br Br Ac O O Ac Br Br Ac O O Ac Br", "substrate_atoms": 56, "positions_from_the_learned_potential_A": [[2.21, 2.2, 6.53], [3.96, 3.95, 6.53], [5.28, 5.28, 7.91], [0.88, 0.89, 7.91], [0.01, 3.09, 7.7], [3.07, 6.15, 7.71], [1.01, 5.15, 9.4], [5.15, 1.02, 9.38], [4.07, 4.06, 9.57], [2.11, 2.11, 9.56], [4.04, 2.13, 11.12], [2.12, 4.04, 11.12], [0.0, 3.08, 11.12], [3.09, 6.17, 11.12], [2.13, 2.13, 12.66], [4.04, 4.04, 12.66], [5.21, 0.96, 12.83], [0.96, 5.21, 12.83], [5.2, 5.2, 14.36], [0.97, 0.97, 14.36], [0.0, 3.08, 14.36], [3.08, 0.0, 14.36], [0.96, 5.21, 15.89], [5.21, 0.96, 15.89], [4.04, 4.04, 16.06], [2.13, 2.13, 16.06], [4.05, 2.12, 17.59], [2.12, 4.05, 17.59], [0.0, 3.08, 17.59], [3.08, 0.0, 17.59], [2.13, 2.13, 19.12], [4.04, 4.04, 19.12], [5.21, 0.96, 19.29], [0.96, 5.21, 19.29], [5.2, 5.2, 20.82], [0.97, 0.97, 20.82], [0.0, 3.08, 20.82], [3.08, 0.0, 20.82], [0.96, 5.21, 22.35], [5.21, 0.96, 22.35], [4.04, 4.04, 22.52], [2.13, 2.13, 22.52], [4.04, 2.13, 24.05], [2.12, 4.05, 24.05], [6.17, 3.08, 24.06], [3.08, 0.0, 24.06], [2.11, 2.12, 25.61], [4.06, 4.07, 25.59], [5.15, 1.02, 25.78], [1.01, 5.16, 25.78], [5.27, 5.28, 27.26], [0.88, 0.88, 27.24], [0.02, 3.09, 27.46], [3.08, 0.01, 27.46], [3.95, 3.95, 28.63], [2.18, 2.18, 28.67], [5.78, 5.72, 51.07], [2.7, 5.72, 49.54], [1.16, 1.1, 48.34], [1.16, 4.18, 48.34], [5.78, 5.72, 47.13], [2.7, 5.72, 45.7], [5.78, 5.72, 43.72], [2.69, 5.72, 42.25], [1.15, 1.09, 41.03], [1.15, 4.17, 41.03], [5.78, 5.72, 39.81], [2.7, 5.72, 38.35], [5.78, 5.72, 36.37], [2.7, 5.72, 34.89], [1.15, 1.09, 33.7], [1.15, 4.18, 33.71], [5.78, 5.73, 32.5], [2.68, 5.74, 31.09], [2.7, 2.64, 51.07], [5.78, 2.64, 49.54], [4.25, 4.18, 48.34], [4.24, 1.09, 48.34], [2.7, 2.63, 47.13], [5.78, 2.63, 45.7], [2.7, 2.64, 43.72], [5.78, 2.64, 42.25], [4.23, 4.18, 41.03], [4.24, 1.09, 41.03], [2.69, 2.63, 39.81], [5.78, 2.63, 38.35], [2.7, 2.64, 36.37], [5.78, 2.64, 34.89], [4.24, 4.19, 33.7], [4.24, 1.1, 33.71], [2.7, 2.65, 32.45], [5.78, 2.62, 31.09]], "relaxed_positions_A": [[2.21, 2.2, 6.53], [3.96, 3.95, 6.53], [5.28, 5.28, 7.91], [0.88, 0.89, 7.91], [0.01, 3.09, 7.7], [3.07, 6.15, 7.71], [1.01, 5.15, 9.4], [5.15, 1.02, 9.38], [4.07, 4.06, 9.57], [2.11, 2.11, 9.56], [4.04, 2.13, 11.12], [2.12, 4.04, 11.12], [0.0, 3.08, 11.12], [3.09, 6.17, 11.12], [2.13, 2.13, 12.66], [4.04, 4.04, 12.66], [5.21, 0.96, 12.83], [0.96, 5.21, 12.83], [5.2, 5.2, 14.36], [0.97, 0.97, 14.36], [0.0, 3.08, 14.36], [3.08, 0.0, 14.36], [0.96, 5.21, 15.89], [5.21, 0.96, 15.89], [4.04, 4.04, 16.06], [2.13, 2.13, 16.06], [4.05, 2.12, 17.59], [2.12, 4.05, 17.59], [0.0, 3.08, 17.59], [3.08, 0.0, 17.59], [2.13, 2.13, 19.12], [4.04, 4.04, 19.12], [5.21, 0.96, 19.29], [0.96, 5.21, 19.29], [5.2, 5.2, 20.82], [0.97, 0.97, 20.82], [0.0, 3.08, 20.82], [3.08, 0.0, 20.82], [0.96, 5.21, 22.35], [5.21, 0.96, 22.35], [4.04, 4.04, 22.52], [2.13, 2.13, 22.52], [4.05, 2.12, 24.05], [2.12, 4.05, 24.05], [6.17, 3.08, 24.04], [3.09, 0.0, 24.04], [2.12, 2.11, 25.59], [4.06, 4.06, 25.58], [5.12, 1.05, 25.82], [1.05, 5.12, 25.82], [5.29, 5.29, 27.26], [0.87, 0.87, 27.24], [0.03, 3.1, 27.47], [3.1, 0.02, 27.47], [3.95, 3.94, 28.6], [2.19, 2.19, 28.63], [5.77, 5.73, 51.24], [2.69, 5.73, 49.7], [1.16, 1.1, 48.5], [1.15, 4.18, 48.51], [5.78, 5.72, 47.3], [2.69, 5.72, 45.86], [5.77, 5.73, 43.88], [2.69, 5.72, 42.41], [1.14, 1.1, 41.19], [1.15, 4.18, 41.2], [5.77, 5.72, 39.98], [2.69, 5.72, 38.51], [5.77, 5.73, 36.53], [2.69, 5.73, 35.07], [1.15, 1.1, 33.86], [1.15, 4.18, 33.86], [5.77, 5.72, 32.65], [2.69, 5.71, 31.17], [2.69, 2.64, 51.24], [5.78, 2.65, 49.7], [4.24, 4.18, 48.5], [4.24, 1.1, 48.51], [2.69, 2.64, 47.3], [5.77, 2.64, 45.86], [2.69, 2.64, 43.88], [5.77, 2.64, 42.41], [4.23, 4.18, 41.19], [4.23, 1.1, 41.2], [2.69, 2.64, 39.98], [5.77, 2.64, 38.51], [2.69, 2.64, 36.53], [5.77, 2.64, 35.07], [4.23, 4.18, 33.87], [4.23, 1.1, 33.86], [2.69, 2.64, 32.65], [5.76, 2.65, 31.17]], "largest_force_eV_per_A": 0.015}, "notes_on_the_results": {"warnings": ["Alone, the slab of FeGa₃ has states deep in its gap, as a face that isn't fully reconstructed does. Its bare levels, the dipole and the work may therefore be far from a real surface's, and so may the line-up where the crystals hardly bond.", "The joined cell has next to no gap in r²SCAN, so the offsets depend on how the states there are filled."]}, "run_times": ["structure search with the learned potential PET-MAD and D3 (92 atoms): 184 s on 16 vCPUs (AMD EPYC).", "r²SCAN+rVV10 potentials and edges of a bulk crystal in our DFT code (16 atoms): 7 s on 16 vCPUs (AMD EPYC).", "HSE06 band edges of a bulk crystal in our DFT code (16 atoms): 9 s on 60 vCPUs (AMD EPYC).", "r²SCAN+rVV10 potentials and edges of a bulk crystal in our DFT code (6 atoms): 6 s on 16 vCPUs (AMD EPYC).", "HSE06 band edges of a bulk crystal in our DFT code (6 atoms): 75 s on 16 vCPUs (AMD EPYC).", "r²SCAN+rVV10 relaxation of a slab in our DFT code, 6 runs (36 to 92 atoms): 131 to 17,461 s each on 16 vCPUs (Intel Xeon).", "r²SCAN+rVV10 single point of a slab in our DFT code, 3 runs (36 to 92 atoms): 70 to 2,505 s each on 16 vCPUs (Intel Xeon).", "r²SCAN+rVV10 relaxation of a slab in our DFT code, 2 runs (56 atoms): 117 to 276 s each on 16 vCPUs (AMD EPYC).", "r²SCAN+rVV10 single point of a slab in our DFT code, 2 runs (56 atoms): 42 to 73 s each on 16 vCPUs (AMD EPYC, Intel Xeon)."]}